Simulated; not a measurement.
{"subject": "a clean grain boundary", "material": "NiSi2 (fluorite)", "boundary": "Σ25 (430)[001] symmetric tilt boundary", "method": "Plane-wave PAW DFT in our DFT code, at 0 K, without vibrations or spin–orbit coupling. The cell is a periodic bicrystal of 126 atoms, with two equivalent boundaries about 11 Å apart. r²SCAN relaxed its atoms (to 0.01 eV/Å, from a shaken start in place of the program's test for saddles) and its third vector, with the other two held at r²SCAN's bulk lattice. The boundary's energy is the bicrystal's excess over the perfect crystal, on the same k-points in the plane. The work of separation is the energy to part one boundary into two faces in the same repeat, so it has no plastic work and no larger reconstruction. The faces are as the cut leaves them, and may keep part of the boundary. r²SCAN relaxed the faces on a coarser mesh, and their energy is on the bicrystal's. The values in PBEsol and RPBE are single points on r²SCAN's structures, scaled evenly to each method's own bulk volume. The bicrystal's mesh has 48 k-points, a Gaussian smearing of 0.15 eV is extrapolated to none, and the smooth cutoff's middle is 480 eV in r²SCAN, 450 eV in PBEsol and 450 eV in RPBE. The search for lower electronic states was on for these energies.", "search": "Potentials only proposed the structures. 4,946 trials, many with annealing, varied the grains' slide and the boundary's number of atoms, in one coincidence cell alone, at the crystal's own composition. Most ran on the learned potential NEP89, and the learned potential PET-MAD ranked the best. The first two searches, which were independent, ended on the same energy. r²SCAN relaxed 4 candidates, and this is the lowest that ended soundly, or the simplest within 0.003 J/m² plus 0.7% of it. The cut is the weakest that the potential found among 129 flat and wavy ones, with the two weakest compared in r²SCAN.", "lab_check": "Our energies of conducting compounds' boundaries have no lab check, as we found no usable measurement.", "our_tests": "These are of samples from all our crystals. Of 62 boundaries searched again, about three times as long and from other seeds, 4 fell by 3 to 5% in energy and no other by over 1%. In 30, grains 1.7 times as thick changed the energy by 1.3% on average (at most 6.5%), and the excess volume by 0.03 Å (10% of its mean). Relaxing 13 again, with no symmetry and the program's own tolerances and test for saddles, left 12 within 0.5%, while one grain of the other transformed. On six, VASP's r²SCAN was within 3% of our DFT code's in the work of separation, and in the energy within 4%, or 0.003 J/m² for a twin of 0.02.", "doubts": ["Its work of separation is an upper bound, as a larger repeat or a further search may find a weaker cut.", "Some of these results are doubtful; see the notes after them."], "geometry": {"relation": "The upper grain is the lower one turned by 180° about the boundary's normal.", "disorientation_deg": 16.3, "lower_grain's_directions": {"x": "[001]", "y": "[3-40]"}, "r²SCAN_lattice_constants_A": [5.386, 5.386, 5.386], "in_series": ["symmetric tilt about [001], at 73.7° (the tilt angle, which is 0° on (100))"]}, "boundary_energy_J_m2": {"r²SCAN": 0.871, "PBEsol": 0.854, "RPBE": 0.731}, "work_of_separation_J_m2": {"r²SCAN": 1.84, "PBEsol": 2.09, "RPBE": 1.39}, "agreement": "The methods agree on the sign of the boundary's energy, and span 16% of r²SCAN's value. The methods agree on the sign of the work of separation, and span 38% of r²SCAN's value.", "r²SCAN_form": {"about": "A bond joins unlike atoms within 2.92 Å, so any between like atoms go uncounted. An atom is disturbed if its nearest shells, of twelve or more atoms, lie, as a root mean square, over a tenth of the shortest bond from their places in either grain. A hole's radius is the distance from its middle to the nearest nucleus. Counts are for one boundary.", "excess_volume_A3_per_A2": 0.16, "repeat_in_coincidence_cells": 1, "repeat's_area_A2": 72.5, "the_boundary's_plane_is": "no mirror or glide plane", "disturbed_atoms_per_nm2": 42.7, "net_bonds_missing_per_nm2": 6.9, "bonds_cut_in_separation_per_nm2": 16.5, "shortest_distances_A": {"bicrystal": {"Ni–Ni": 2.84, "Ni–Si": 2.2, "Si–Si": 2.27}, "bulk": {"Ni–Ni": 3.81, "Ni–Si": 2.33, "Si–Si": 2.69}}, "roomiest_hole's_radius_A": {"bicrystal": 2.38, "bulk": 2.33}}, "r²SCAN_sites": {"about": "The 12 most disturbed of the boundary's unlike sites, and then the bulk's.", "columns": ["element", "height_over_the_boundary_A", "in_each_repeat", "bonds", "shortest_bond_A", "mean_bond_A", "voronoi_volume_A3"], "rows": [["Si", 0.38, 1, 2, 2.21, 2.27, 15.1], ["Si", -0.32, 1, 3, 2.21, 2.26, 13.6], ["Ni", 0.87, 1, 6, 2.2, 2.26, 13.1], ["Si", -1.43, 1, 3, 2.32, 2.35, 15.5], ["Si", -1.58, 1, 3, 2.31, 2.33, 14.2], ["Ni", -1.94, 1, 7, 2.27, 2.31, 11.8], ["Si", 1.21, 1, 4, 2.29, 2.3, 13.0], ["Ni", -0.55, 1, 7, 2.23, 2.26, 11.1], ["Ni", 2.23, 1, 7, 2.21, 2.3, 11.9], ["Ni", -0.76, 1, 8, 2.3, 2.44, 12.9], ["Si", 2.65, 1, 4, 2.24, 2.31, 13.4], ["Si", 1.51, 1, 4, 2.34, 2.45, 16.2], ["Ni", "bulk", null, 8, 2.33, 2.33, 11.0], ["Si", "bulk", null, 4, 2.33, 2.33, 14.0]]}, "r²SCAN_other_forms": [{"repeat_in_coincidence_cells": 1, "boundary_energy_J_m2": 0.911, "excess_volume_A3_per_A2": 0.29}, {"repeat_in_coincidence_cells": 1, "boundary_energy_J_m2": 0.922, "excess_volume_A3_per_A2": 0.13}], "r²SCAN_structure": {"about": "The relaxed bicrystal, in Cartesian Å. One boundary lies at z = 11.47, and the other at about 0.", "cell": [[5.386, 0.0, 0.0], [2.693, 13.465, 0.0], [0.0, 0.0, 22.936]], "atoms": ["Si 4.59 7.14 0.38", "Ni 2.87 8.63 0.87", "Si 6.84 10.41 1.21", "Si 4.06 10.45 1.23", "Si 4.03 0.72 1.31", "Ni 2.71 12.36 1.32", "Si 1.36 0.74 1.32", "Ni 5.37 2.63 1.35", "Si 1.43 4.55 1.49", "Si 3.98 4.53 1.51", "Ni 5.40 6.24 2.23", "Si 6.77 8.14 2.52", "Si 4.15 8.21 2.65", "Ni 5.48 10.11 3.04", "Si 4.09 12.02 3.15", "Si 6.76 12.04 3.17", "Ni 2.71 0.48 3.23", "Si 1.33 2.39 3.30", "Si 4.10 2.37 3.32", "Ni 2.73 4.19 3.58", "Si 1.39 6.04 4.01", "Si 4.06 6.04 4.04", "Ni 2.73 7.93 4.44", "Si 4.07 9.81 4.82", "Si 6.81 9.81 4.83", "Ni 2.75 11.73 5.04", "Si 4.06 0.17 5.14", "Si 1.41 0.16 5.15", "Ni 5.43 2.04 5.24", "Si 4.09 3.91 5.48", "Si 1.38 3.92 5.48", "Ni 5.43 5.79 5.92", "Si 4.09 7.66 6.29", "Si 6.76 7.66 6.29", "Ni 5.43 9.53 6.72", "Si 4.08 11.42 6.92", "Si 6.81 11.39 6.92", "Ni 5.45 13.29 7.05", "Si 1.39 1.72 7.15", "Si 4.09 1.75 7.16", "Ni 2.73 3.62 7.30", "Si 1.44 5.51 7.73", "Si 4.05 5.49 7.77", "Ni 2.74 7.42 8.15", "Si 6.76 9.27 8.63", "Si 4.14 9.27 8.65", "Ni 2.76 11.10 8.87", "Si 4.10 12.99 8.94", "Si 6.76 12.97 8.96", "Ni 5.42 1.40 9.00", "Si 1.36 3.33 9.16", "Si 4.12 3.35 9.22", "Ni 5.46 5.22 9.53", "Si 4.25 7.16 9.89", "Si 6.80 7.14 10.03", "Ni 5.52 8.97 10.71", "Si 6.81 10.86 10.84", "Si 4.06 10.81 10.86", "Ni 5.40 12.73 10.87", "Si 4.07 1.17 10.88", "Si 1.34 1.15 10.90", "Ni 2.69 2.95 10.91", "Si 1.68 4.99 11.14", "Si 3.49 6.33 11.85", "Ni 5.21 4.83 12.34", "Si 1.24 3.05 12.67", "Si 4.02 3.02 12.70", "Si 4.05 12.74 12.78", "Ni 5.37 1.11 12.79", "Si 6.72 12.73 12.79", "Ni 2.70 10.83 12.81", "Si 6.65 8.91 12.96", "Si 4.10 8.93 12.98", "Ni 2.68 7.22 13.70", "Si 1.30 5.33 13.99", "Si 3.93 5.25 14.12", "Ni 2.60 3.36 14.51", "Si 3.99 1.44 14.62", "Si 1.32 1.42 14.64", "Ni 5.37 12.99 14.70", "Si 6.75 11.08 14.76", "Si 3.98 11.10 14.79", "Ni 5.35 9.27 15.04", "Si 6.69 7.43 15.48", "Si 4.02 7.43 15.51", "Ni 5.35 5.53 15.91", "Si 4.01 3.65 16.29", "Si 1.26 3.65 16.30", "Ni 5.33 1.74 16.51", "Si 4.02 13.30 16.60", "Si 6.67 13.31 16.61", "Ni 2.65 11.43 16.71", "Si 3.99 9.55 16.95", "Si 6.70 9.54 16.95", "Ni 2.65 7.68 17.39", "Si 3.99 5.81 17.76", "Si 1.32 5.80 17.76", "Ni 2.65 3.94 18.19", "Si 4.00 2.05 18.39", "Si 1.27 2.07 18.39", "Ni 2.63 0.18 18.52", "Si 6.69 11.74 18.61", "Si 3.99 11.72 18.63", "Ni 5.35 9.84 18.77", "Si 6.64 7.95 19.20", "Si 4.03 7.97 19.24", "Ni 5.34 6.05 19.61", "Si 1.32 4.19 20.10", "Si 3.94 4.19 20.11", "Ni 5.32 2.37 20.34", "Si 3.98 0.48 20.41", "Si 1.32 0.50 20.43", "Ni 2.65 12.06 20.46", "Si 6.72 10.14 20.63", "Si 3.96 10.12 20.69", "Ni 2.61 8.24 21.00", "Si 3.83 6.31 21.35", "Si 1.28 6.33 21.50", "Ni 2.56 4.50 22.18", "Si 1.27 2.61 22.31", "Si 4.02 2.66 22.33", "Ni 2.68 0.74 22.33", "Si 4.01 12.30 22.35", "Si 6.74 12.32 22.37", "Ni 5.39 10.51 22.38", "Si 6.40 8.48 22.61"]}, "notes_on_the_results": {"doubts": ["With all its atoms free, the cleaved cell's thin grains or its second boundary changed, and r²SCAN's work of separation was 1.78 J/m². So the half of it around that boundary was held, which can leave the work a few per cent high.", "On the final mesh the cleaved cell has a force of 0.7 eV/Å left, counting its held atoms.", "The grains are distorted even in their middles (an atom's neighbours lie up to 0.15 Å from their places), so the two boundaries interact. ", "Its other forms may differ from it only in their grains' thickness."]}, "run_times": ["search for the boundary's low forms, on the learned potential NEP89 (in LAMMPS) and the learned potential PET-MAD, 4 runs: 1,423 to 1,824 s each on 16 vCPUs (AMD EPYC, Intel Xeon).", "r²SCAN relaxation of the bulk, in our DFT code (3 atoms): 19 s on 16 vCPUs (AMD EPYC).", "r²SCAN relaxation of one form of the boundary, with single points of it and of the perfect crystal, in our DFT code, 2 runs (126 atoms): 544 to 580 s each on 16 vCPUs (Intel Xeon).", "r²SCAN relaxation of one form of the boundary, with single points of it and of the perfect crystal, in our DFT code, 2 runs (138 atoms): 268 to 270 s each on 32 vCPUs (AMD EPYC).", "r²SCAN single points of the bicrystal and the perfect crystal, in our DFT code, 3 runs (126 to 138 atoms): 540 to 772 s each on 32 vCPUs (AMD EPYC).", "search for the weakest cut, on the learned potential PET-MAD, 2 runs (126 atoms): 150 to 167 s each on 16 vCPUs (AMD EPYC).", "r²SCAN relaxation and single point of the cleaved cell, in our DFT code, 4 runs (126 atoms): 757 to 1,330 s each on 32 vCPUs (AMD EPYC, Intel Xeon).", "PBEsol relaxation of the bulk, in our DFT code (3 atoms): 17 s on 16 vCPUs (AMD EPYC).", "PBEsol single points of the bicrystal and the perfect crystal, in our DFT code (126 atoms): 407 s on 16 vCPUs (AMD EPYC).", "PBEsol single point of the cleaved cell, in our DFT code (126 atoms): 280 s on 32 vCPUs (AMD EPYC).", "RPBE relaxation of the bulk, in our DFT code (3 atoms): 24 s on 16 vCPUs (AMD EPYC).", "RPBE single points of the bicrystal and the perfect crystal, in our DFT code (126 atoms): 965 s on 16 vCPUs (Intel Xeon).", "RPBE single point of the cleaved cell, in our DFT code (126 atoms): 353 s on 32 vCPUs (Intel Xeon)."]}